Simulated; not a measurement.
{"formula": "Zr6MnSi2", "space_group": "P-62m", "property": "plasma frequency and Fermi velocity", "method": {"name": "r²SCAN", "program": "The DFT code and BoltzTraP2 26.3.1", "known_error": "In our tests on 28 metals, its plasma frequencies missed the measured ones by 13% in the median and were mostly too high, most of all in the magnets Fe and FeSn, at 1.7 and 2.6 times the measured."}, "notes": ["BoltzTraP2 interpolated the bands from 120 irreducible k-points. The sums over the Fermi surface are at 300 K, without spin–orbit coupling. The plasma frequency is Drude's, unscreened. All electrons are taken to have one mean free path λ, which isn't calculated. Correlations that make electrons heavier are left out.", "These are the figures of the magnetic order that is given, and can change much with that order.", "The remaining notes are on the crystal's structure and ground state.", "r²SCAN can give a metal moments that are too large, or that the real one lacks, and can choose the wrong order."], "values": {"plasma_frequency_eV": 2.5, "rms_fermi_velocity_1e5_m_per_s": 2.25, "resistivity_times_mean_free_path_1e-16_ohm_m2": 19.3, "lowest_plasma_frequency_eV": 1.97, "highest_plasma_frequency_eV": 3.31, "resistivity_times_mean_free_path_along_best_axis_1e-16_ohm_m2": 11.1, "resistivity_times_mean_free_path_along_worst_axis_1e-16_ohm_m2": 30.6, "spin_polarisation_of_current_percent": 25}, "structure": {"cell": {"a": 7.435, "c": 3.718}, "sites": [["Zr", "3f", 0.4123, 0, 0], ["Zr", "3g", 0.7475, 0, 0.5], ["Mn", "1a", 0, 0, 0], ["Si", "2d", "1/3", "2/3", 0.5]], "relaxed_in": "r²SCAN", "starting_structure": "a guess, made by putting other elements into a known structure and scaling its cell"}, "ground_state": {"method": "r²SCAN", "program": "dft", "energy_above_hull_meV_per_atom": 102, "magnetic_order": "ferromagnetic"}, "notes_on_the_results": {"notes": ["The plasma frequency is 1.97 eV in the ab plane and 3.31 along c, with a root mean square of 2.50.", "The resistivity times λ is 30.6 × 10⁻¹⁶ Ω m² in the ab plane and 11.1 along c, with a harmonic mean of 19.3.", "The mean plasma frequency is 1.98 eV for the majority spin and 1.52 eV for the minority spin, which add in squares. In these sums the two spins have 0.69 and 0.25 states per eV and atom, with root-mean-square velocities of 2.08 and 2.67 × 10⁵ m/s. With one relaxation time, the current's spin polarisation is 25%, in favour of the majority spin."]}, "run_times": {"this_property": ["r²SCAN single point with band energies, 3 runs (9 atoms, 624 k-points, spin-polarised): from 19 s (bands at 320 k-points) to 23 s (bands at 120 k-points) on 16 vCPUs (AMD EPYC), summing to 63 s.", "BoltzTraP2, band interpolation and Boltzmann transport, 2 runs (9 atoms, 15 bands): 6 s (56 irreducible k-points) and 6 s (120 irreducible k-points) on 4 vCPUs (Intel Xeon).", "Together these used 18 vCPU-minutes."]}}